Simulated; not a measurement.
{"material": "P6₃mc CdS(11-20) on Pnma GeS(100)", "family": "junctions of semiconductors and insulators", "design": {"substrate": "GeS", "film": "CdS", "fit": 1}, "method": "One abrupt interface between two stoichiometric slabs in vacuum, at 0 K, with the film strained to the substrate. Each crystal was relaxed beforehand in r²SCAN+rVV10 in VASP. The learned potential PET-MAD ranked its faces and endings, and with D3 chose the arrangement, and but for a ferromagnet set the film's thinning and inner displacements and each slab's far face, which DFT holds as they are. r²SCAN+rVV10 in our DFT code (PAW, 480 eV, dipole correction) relaxed up to 6 Å on each side of the interface, and the same atoms of each slab alone, for up to three pairs of endings. The values are those of the pair with the highest work of separation less what its two cuts cost in the potential. Band edges are those of the unstrained bulk crystals in HSE06, plus any spin–orbit shift from r²SCAN in VASP, lined up by the atoms' potentials in each slab's middle, and followed to the interface along any field there.", "check_against_measurements": {"summary": "The valence offsets were compared with published measurements on 103 pairs, whatever face was measured, and the conduction offsets on 40, many of them derived from measured gaps. They were 0.91 and 0.93 eV off (root mean square). Half of the valence offsets were within 0.38 eV, but 19 missed by over 1 eV, and the worst by 3.9 eV. Sorted afterwards, those with a face that is said to be made neutral by a partly filled plane, or with a warning of a field, did no better than predicting no change, and those with a gap of over 6 eV were about 1.2 eV off. The work and the dipole are unchecked. About a fifth of the library was added after this comparison: most of its magnets, ordered alloys and semimetals, every crystal of over 24 atoms, and those with Pr, Nd or a noble gas.", "properties": {"valence offset": {"bar": "missed, with a mean error in a change of 0.92 eV, against a bar of 0.35 and 1.76 for predicting no change", "least_change_taken_as_resolved": "0.95 eV"}, "conduction offset": {"bar": "missed, with a mean error in a change of 0.70 eV, against a bar of 0.35 and 1.42 for predicting no change", "least_change_taken_as_resolved": "0.95 eV"}}}, "warnings": ["Nothing tests whether the two crystals would react, or whether this interface could be grown. Other faces, endings or oxygen contents can give very different values."], "substrate": {"formula": "GeS", "space_group": "Pnma", "lattice_lengths_A": [10.519, 3.602, 4.409], "face": "(100)", "cells_in_the_ending": 1, "outer_planes_before_relaxing": "GeS, GeS at 2.5 Å", "hse06_gap_eV": 1.69, "spin_orbit_coupling_included": true, "bare_ionisation_energy_eV": 5.16, "bare_electron_affinity_eV": 3.47}, "film": {"formula": "CdS", "space_group": "P6_3mc", "lattice_lengths_A": [4.149, 4.149, 6.761], "face": "(11-20)", "cells_in_the_ending": 1, "outer_planes_before_relaxing": "Cd₂S₂, Cd₂S₂ at 2.1 Å", "hse06_gap_eV": 2.19, "spin_orbit_coupling_included": true, "bare_ionisation_energy_eV": 6.65, "bare_electron_affinity_eV": 4.46}, "fit": "2 cells of CdS(11-20) on 6 of GeS(100), with [1-100] along [010], in 95.3 Å² and 192 atoms; the film is strained by +0.2% and −2.2% in the plane and +1.2% along its normal", "values": {"valence_offset_eV": -1.08, "conduction_offset_eV": -0.57, "work_of_separation_J_per_m2": 0.3, "shortest_distance_across_A": 2.88, "interface_dipole_eV": 0.42, "alignment": "staggered (type II), with the lower conduction edge in CdS and the higher valence edge in GeS"}, "standard_errors": {}, "definitions": {"valence_offset_eV": "The film's valence edge less the substrate's.", "conduction_offset_eV": "The film's conduction edge less the substrate's.", "work_of_separation_J_per_m2": "The energy to part the interface into two relaxed slabs, with the film still strained.", "shortest_distance_across_A": "The shortest distance between an atom of the substrate and one of the film.", "interface_dipole_eV": "How far joining raises the film's levels against the substrate's, from where a common vacuum level puts them."}, "search": ["the learned potential PET-MAD, with D3's dispersion, relaxed 32 placings, and has a work of separation of 0.30 J/m² for this one", "GeS ends, before relaxing and in one cell of its face, in GeS, GeS at 2.5 Å", "CdS ends, before relaxing and in one cell of its face, in Cd₂S₂, Cd₂S₂ at 2.1 Å"], "other_endings": [], "bonding": "shortest distance across 2.88 Å (Cd–Ge, the film's atom first); contacts within 1.17 times their covalent radii and 0.7 Å of both atoms' shortest: Cd–Ge 1.0 per nm² at 2.88 Å", "structure": {"cell_A": [[7.204, 0.0, 0.0], [0.0, 13.228, 0.0], [0.0, 0.0, 57.6]], "symbols": "Ge S S Ge Ge S S Ge Ge S S Ge Ge S S Ge Ge S S Ge Ge S S Ge Ge S S Ge Ge S S Ge Ge S S Ge Ge S S Ge Ge S S Ge Ge S S Ge Ge S S Ge Ge S S Ge Ge S S Ge Ge S S Ge Ge S S Ge Ge S S Ge Ge S S Ge Ge S S Ge Ge S S Ge Ge S S Ge Ge S S Ge Ge S S Ge Ge S S Ge Ge S S Ge Ge S S Ge Ge S S Ge Ge S S Ge Ge S S Ge Cd Cd S S Cd Cd S S Cd Cd S S Cd Cd S S Cd Cd S S Cd Cd S S Cd Cd S S Cd Cd S S Cd Cd S S Cd Cd S S Cd Cd S S Cd Cd S S Cd Cd S S Cd Cd S S Cd Cd S S Cd Cd S S Cd Cd S S Cd Cd S S", "substrate_atoms": 120, "positions_from_the_learned_potential_A": [[2.7, 2.65, 6.98], [0.9, 4.25, 7.29], [2.7, 2.06, 9.32], [0.9, 0.46, 9.62], [2.7, 3.83, 12.34], [0.9, 2.24, 12.64], [2.7, 0.03, 14.71], [0.9, 1.63, 15.0], [2.7, 2.78, 17.6], [0.9, 4.38, 17.9], [2.7, 2.17, 19.96], [0.9, 0.58, 20.26], [2.7, 3.83, 22.86], [0.9, 2.24, 23.15], [2.7, 0.03, 25.22], [0.9, 1.63, 25.52], [2.68, 2.7, 28.27], [0.88, 4.28, 28.53], [2.66, 2.07, 30.62], [0.87, 0.36, 30.78], [2.7, 7.06, 6.98], [0.9, 8.66, 7.29], [2.7, 6.47, 9.32], [0.9, 4.87, 9.62], [2.7, 8.24, 12.34], [0.9, 6.64, 12.64], [2.7, 4.44, 14.71], [0.9, 6.03, 15.0], [2.7, 7.19, 17.6], [0.9, 8.79, 17.9], [2.7, 6.58, 19.96], [0.9, 4.99, 20.26], [2.7, 8.24, 22.86], [0.9, 6.64, 23.15], [2.7, 4.44, 25.22], [0.9, 6.03, 25.52], [2.71, 7.13, 28.22], [0.91, 8.74, 28.66], [2.73, 6.57, 30.56], [0.92, 4.96, 30.96], [2.7, 11.46, 6.98], [0.9, 13.07, 7.29], [2.7, 10.87, 9.32], [0.9, 9.28, 9.62], [2.7, 12.65, 12.34], [0.9, 11.05, 12.64], [2.7, 8.85, 14.71], [0.9, 10.44, 15.0], [2.7, 11.6, 17.6], [0.9, 13.2, 17.9], [2.7, 10.99, 19.96], [0.9, 9.4, 20.26], [2.7, 12.65, 22.86], [0.9, 11.05, 23.15], [2.7, 8.85, 25.22], [0.9, 10.44, 25.52], [2.71, 11.51, 28.23], [0.88, 13.1, 28.37], [2.7, 10.93, 30.59], [0.92, 9.44, 30.95], [6.3, 2.65, 6.98], [4.5, 4.25, 7.29], [6.31, 2.06, 9.32], [4.51, 0.46, 9.62], [6.3, 3.83, 12.34], [4.5, 2.24, 12.64], [6.3, 0.03, 14.71], [4.5, 1.63, 15.0], [6.3, 2.78, 17.6], [4.5, 4.38, 17.9], [6.3, 2.17, 19.96], [4.5, 0.58, 20.26], [6.3, 3.83, 22.86], [4.5, 2.24, 23.15], [6.3, 0.03, 25.22], [4.5, 1.63, 25.52], [6.29, 2.69, 28.3], [4.5, 4.33, 28.55], [6.28, 2.09, 30.67], [4.47, 0.57, 31.01], [6.3, 7.06, 6.98], [4.5, 8.66, 7.29], [6.31, 6.47, 9.32], [4.51, 4.87, 9.62], [6.3, 8.24, 12.34], [4.5, 6.64, 12.64], [6.3, 4.44, 14.71], [4.5, 6.03, 15.0], [6.3, 7.19, 17.6], [4.5, 8.79, 17.9], [6.3, 6.58, 19.96], [4.5, 4.99, 20.26], [6.3, 8.24, 22.86], [4.5, 6.64, 23.15], [6.3, 4.44, 25.22], [4.5, 6.03, 25.52], [6.33, 7.12, 28.27], [4.52, 8.7, 28.39], [6.3, 6.57, 30.63], [4.52, 4.95, 30.87], [6.3, 11.46, 6.98], [4.5, 13.07, 7.29], [6.31, 10.87, 9.32], [4.51, 9.28, 9.62], [6.3, 12.65, 12.34], [4.5, 11.05, 12.64], [6.3, 8.85, 14.71], [4.5, 10.44, 15.0], [6.3, 11.6, 17.6], [4.5, 13.2, 17.9], [6.3, 10.99, 19.96], [4.5, 9.4, 20.26], [6.3, 12.65, 22.86], [4.5, 11.05, 23.15], [6.3, 8.85, 25.22], [4.5, 10.44, 25.52], [6.28, 11.49, 28.27], [4.5, 13.1, 28.66], [6.33, 10.92, 30.67], [4.51, 9.2, 30.86], [3.48, 11.85, 50.0], [1.9, 1.92, 49.99], [4.04, 2.93, 50.62], [1.34, 12.85, 50.62], [0.26, 12.16, 48.47], [5.12, 2.24, 48.48], [0.34, 2.99, 48.36], [5.04, 12.91, 48.36], [3.86, 12.14, 46.25], [1.52, 2.22, 46.25], [3.92, 2.99, 46.33], [1.46, 12.91, 46.33], [0.28, 12.17, 44.2], [5.08, 2.25, 44.21], [0.3, 3.02, 44.2], [5.08, 12.94, 44.21], [3.89, 12.17, 42.11], [1.48, 2.25, 42.11], [3.9, 3.02, 42.11], [1.48, 12.94, 42.11], [0.28, 12.17, 40.01], [5.08, 2.25, 40.01], [0.3, 3.02, 40.01], [5.08, 12.94, 40.01], [3.89, 12.14, 37.94], [1.53, 2.21, 37.99], [3.91, 3.02, 37.92], [1.47, 12.9, 37.89], [0.28, 12.08, 35.8], [5.15, 2.17, 35.87], [0.32, 3.04, 35.92], [5.07, 12.86, 35.8], [3.61, 12.04, 33.92], [1.86, 2.02, 34.29], [4.08, 2.87, 33.73], [1.33, 12.94, 33.68], [3.48, 5.23, 50.0], [1.9, 8.54, 49.99], [4.04, 9.55, 50.62], [1.34, 6.24, 50.62], [0.26, 5.55, 48.47], [5.12, 8.85, 48.48], [0.34, 9.61, 48.36], [5.04, 6.3, 48.36], [3.86, 5.53, 46.25], [1.52, 8.83, 46.25], [3.92, 9.6, 46.33], [1.46, 6.29, 46.33], [0.28, 5.56, 44.2], [5.08, 8.86, 44.21], [0.3, 9.63, 44.2], [5.08, 6.32, 44.21], [3.89, 5.56, 42.11], [1.48, 8.86, 42.11], [3.9, 9.63, 42.11], [1.48, 6.32, 42.11], [0.28, 5.56, 40.01], [5.08, 8.86, 40.01], [0.3, 9.63, 40.01], [5.08, 6.32, 40.01], [3.87, 5.56, 37.96], [1.47, 8.88, 37.89], [3.9, 9.61, 37.89], [1.46, 6.33, 37.91], [0.24, 5.6, 35.83], [5.08, 8.9, 35.77], [0.34, 9.55, 35.7], [5.03, 6.34, 35.84], [3.56, 5.23, 34.18], [1.64, 8.66, 33.68], [3.96, 9.61, 33.63], [1.36, 6.19, 33.66]], "relaxed_positions_A": [[2.7, 2.65, 6.98], [0.9, 4.25, 7.29], [2.7, 2.06, 9.32], [0.9, 0.46, 9.62], [2.7, 3.83, 12.34], [0.9, 2.24, 12.64], [2.7, 0.03, 14.71], [0.9, 1.63, 15.0], [2.7, 2.78, 17.6], [0.9, 4.38, 17.9], [2.7, 2.17, 19.96], [0.9, 0.58, 20.26], [2.7, 3.83, 22.86], [0.9, 2.24, 23.15], [2.7, 0.03, 25.22], [0.9, 1.63, 25.52], [2.68, 2.71, 28.24], [0.89, 4.29, 28.52], [2.64, 2.08, 30.6], [0.86, 0.4, 30.74], [2.7, 7.06, 6.98], [0.9, 8.66, 7.29], [2.7, 6.47, 9.32], [0.9, 4.87, 9.62], [2.7, 8.24, 12.34], [0.9, 6.64, 12.64], [2.7, 4.44, 14.71], [0.9, 6.03, 15.0], [2.7, 7.19, 17.6], [0.9, 8.79, 17.9], [2.7, 6.58, 19.96], [0.9, 4.99, 20.26], [2.7, 8.24, 22.86], [0.9, 6.64, 23.15], [2.7, 4.44, 25.22], [0.9, 6.03, 25.52], [2.7, 7.15, 28.2], [0.91, 8.75, 28.66], [2.72, 6.56, 30.54], [0.92, 4.96, 30.93], [2.7, 11.46, 6.98], [0.9, 13.07, 7.29], [2.7, 10.87, 9.32], [0.9, 9.28, 9.62], [2.7, 12.65, 12.34], [0.9, 11.05, 12.64], [2.7, 8.85, 14.71], [0.9, 10.44, 15.0], [2.7, 11.6, 17.6], [0.9, 13.2, 17.9], [2.7, 10.99, 19.96], [0.9, 9.4, 20.26], [2.7, 12.65, 22.86], [0.9, 11.05, 23.15], [2.7, 8.85, 25.22], [0.9, 10.44, 25.52], [2.72, 11.53, 28.21], [0.89, 13.11, 28.36], [2.72, 10.93, 30.58], [0.93, 9.46, 30.94], [6.3, 2.65, 6.98], [4.5, 4.25, 7.29], [6.31, 2.06, 9.32], [4.51, 0.46, 9.62], [6.3, 3.83, 12.34], [4.5, 2.24, 12.64], [6.3, 0.03, 14.71], [4.5, 1.63, 15.0], [6.3, 2.78, 17.6], [4.5, 4.38, 17.9], [6.3, 2.17, 19.96], [4.5, 0.58, 20.26], [6.3, 3.83, 22.86], [4.5, 2.24, 23.15], [6.3, 0.03, 25.22], [4.5, 1.63, 25.52], [6.29, 2.7, 28.28], [4.49, 4.33, 28.53], [6.29, 2.1, 30.65], [4.46, 0.58, 30.99], [6.3, 7.06, 6.98], [4.5, 8.66, 7.29], [6.31, 6.47, 9.32], [4.51, 4.87, 9.62], [6.3, 8.24, 12.34], [4.5, 6.64, 12.64], [6.3, 4.44, 14.71], [4.5, 6.03, 15.0], [6.3, 7.19, 17.6], [4.5, 8.79, 17.9], [6.3, 6.58, 19.96], [4.5, 4.99, 20.26], [6.3, 8.24, 22.86], [4.5, 6.64, 23.15], [6.3, 4.44, 25.22], [4.5, 6.03, 25.52], [6.33, 7.13, 28.25], [4.52, 8.72, 28.38], [6.31, 6.55, 30.62], [4.51, 4.96, 30.85], [6.3, 11.46, 6.98], [4.5, 13.07, 7.29], [6.31, 10.87, 9.32], [4.51, 9.28, 9.62], [6.3, 12.65, 12.34], [4.5, 11.05, 12.64], [6.3, 8.85, 14.71], [4.5, 10.44, 15.0], [6.3, 11.6, 17.6], [4.5, 13.2, 17.9], [6.3, 10.99, 19.96], [4.5, 9.4, 20.26], [6.3, 12.65, 22.86], [4.5, 11.05, 23.15], [6.3, 8.85, 25.22], [4.5, 10.44, 25.52], [6.28, 11.5, 28.26], [4.5, 13.11, 28.66], [6.32, 10.93, 30.67], [4.51, 9.23, 30.82], [3.48, 11.83, 50.0], [1.9, 1.91, 49.99], [4.04, 2.92, 50.62], [1.34, 12.84, 50.62], [0.26, 12.15, 48.47], [5.12, 2.22, 48.47], [0.34, 2.98, 48.35], [5.05, 12.9, 48.35], [3.87, 12.12, 46.25], [1.52, 2.2, 46.25], [3.93, 2.97, 46.33], [1.46, 12.89, 46.32], [0.29, 12.15, 44.2], [5.08, 2.23, 44.2], [0.3, 3.0, 44.2], [5.08, 12.92, 44.2], [3.89, 12.15, 42.1], [1.48, 2.23, 42.1], [3.9, 3.0, 42.1], [1.48, 12.92, 42.1], [0.29, 12.15, 40.0], [5.08, 2.23, 40.0], [0.3, 3.0, 40.0], [5.08, 12.92, 40.0], [3.89, 12.13, 37.92], [1.52, 2.2, 37.96], [3.91, 3.01, 37.92], [1.47, 12.9, 37.9], [0.29, 12.07, 35.79], [5.16, 2.18, 35.86], [0.32, 3.05, 35.91], [5.08, 12.87, 35.8], [3.62, 12.06, 33.89], [1.85, 2.02, 34.24], [4.08, 2.87, 33.72], [1.32, 12.93, 33.68], [3.48, 5.22, 50.0], [1.9, 8.52, 49.99], [4.04, 9.53, 50.62], [1.34, 6.22, 50.62], [0.26, 5.53, 48.47], [5.12, 8.84, 48.47], [0.34, 9.59, 48.35], [5.05, 6.28, 48.35], [3.87, 5.51, 46.25], [1.52, 8.82, 46.25], [3.93, 9.59, 46.33], [1.46, 6.28, 46.32], [0.29, 5.54, 44.2], [5.08, 8.85, 44.2], [0.3, 9.62, 44.2], [5.08, 6.31, 44.2], [3.89, 5.54, 42.1], [1.48, 8.85, 42.1], [3.9, 9.62, 42.1], [1.48, 6.31, 42.1], [0.29, 5.54, 40.0], [5.08, 8.85, 40.0], [0.3, 9.62, 40.0], [5.08, 6.31, 40.0], [3.87, 5.55, 37.93], [1.47, 8.87, 37.86], [3.9, 9.6, 37.9], [1.46, 6.33, 37.92], [0.25, 5.6, 35.81], [5.07, 8.9, 35.75], [0.33, 9.54, 35.69], [5.04, 6.34, 35.82], [3.57, 5.24, 34.13], [1.62, 8.68, 33.62], [3.95, 9.63, 33.64], [1.35, 6.2, 33.65]], "largest_force_eV_per_A": 0.053}, "run_times": ["structure search with the learned potential PET-MAD and D3 (192 atoms): 323 s on 16 vCPUs (AMD EPYC).", "r²SCAN+rVV10 potentials and edges of a bulk crystal in our DFT code, 2 runs (4 to 8 atoms): 5 to 6 s each on 16 vCPUs (Intel Xeon).", "HSE06 band edges of a bulk crystal in our DFT code, 2 runs (4 to 8 atoms): 6 to 23 s each on 16 vCPUs (AMD EPYC, Intel Xeon).", "r²SCAN+rVV10 relaxation of a slab in our DFT code, 3 runs (72 to 192 atoms): 71 to 324 s each on 16 vCPUs (AMD EPYC, Intel Xeon).", "r²SCAN+rVV10 single point of a slab in our DFT code, 3 runs (72 to 192 atoms): 47 to 538 s each on 16 vCPUs (AMD EPYC, Intel Xeon)."]}